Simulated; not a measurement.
{"formula": "Y2CuSn2", "space_group": "C2/m", "property": "Bader charges", "method": {"name": "r²SCAN, with Bader's analysis of the density", "program": "our DFT code", "known_error": "In our tests on over 100 crystals, our DFT code's and VASP's mean charges of an element differed by 0.01 e in the median, and by about 0.3 e at most, in perchlorates, where our DFT code's match a calculation with all the electrons."}, "notes": ["Sites are numbered by element in the order of the structure's list, and are given only where an element's atoms differ by 0.05 e or more.", "A Bader charge is not an oxidation state: in a salt it's usually smaller, and in an alloy it also counts how the atoms share the space.", "Our own script averages the atoms' charges, and gives any maximum of the density on a bond between two like atoms of a non-metal or metalloid to those atoms.", "Electrons between the atoms, as in an electride, count as an atom's unless the density has a maximum there.", "The values leave out spin–orbit coupling.", "The remaining notes are on the crystal's structure and ground state.", "r²SCAN can give a metal moments that are too large, or that the real one lacks, and can choose the wrong order."], "structure": {"cell": {"a": 11.1, "b": 4.438, "c": 10.863, "beta": 117.16}, "sites": [["Y", "4i", 0.0038, 0, 0.3309], ["Y", "4i", 0.1841, 0, 0.1073], ["Cu", "4i", 0.2895, 0, 0.6579], ["Sn", "4i", 0.344, 0, 0.4329], ["Sn", "4i", 0.4716, 0, 0.1198]], "relaxed_in": "r²SCAN", "starting_structure": "a guess, made by putting other elements into a known structure and scaling its cell"}, "values": {"mean_charges_e": {"Y": 1.56, "Cu": -0.63, "Sn": -1.24}, "charges_of_unlike_sites_e": {"Y1": 1.59, "Y2": 1.53, "Sn1": -0.9, "Sn2": -1.59}, "mean_basin_volumes_Å3": {"Y": 17.8, "Cu": 19.0, "Sn": 32.2}}, "ground_state": {"method": "r²SCAN", "program": "our DFT code", "energy_above_hull_meV_per_atom": 58, "magnetic_order": "ferromagnetic", "kind_of_order_is_decided_in_this_method": false}, "run_times": {"this_property": ["Our DFT code, r²SCAN single point with Bader charges (10 atoms, 450 k-points, spin-polarised): 86 s on 16 vCPUs (AMD EPYC)."]}}